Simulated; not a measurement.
{"formula": "Cs4PoO4", "space_group": "P-1", "property": "orbital make-up of the electronic states", "method": {"name": "r²SCAN+rVV10, with Löwdin's projections of the states", "program": "our DFT code", "known_error": "In our tests on 61 crystals, our DFT code and VASP agreed within 0.05 eV on a centre and 1 point on a share nine times in ten, but another choice of orbitals often changes a share by 10 to 60% of itself, and typically moves a centre by 0.1 eV, or by 0.3 for an early metal's d and 0.7 for a metal's p."}, "notes": ["Our DFT code projects the states on free atoms' orbitals, made orthogonal by Löwdin's method, and our own script averages over energy, so counts and shares are approximate.", "A shell's centre is the mean energy of the middle 80% of its filled states, over all its element's atoms, and its marks are the means around their 10% and 90% points. Its count includes its share of the bonds, so a formally empty shell has one too.", "What a shell has below the lowest energy that is counted, as in the 2s bands of N, O and F, is left out, so its count can be short.", "Energies are from the valence-band top, and states are counted down to −12 eV, or −17 for Cs 5p. A shell may have gaps between its marks, so its centre is a mean and needn't be a level. Weight in a distant band can pull a mark far out, and the centre too.", "The shares of the highest filled and the lowest empty state are means over any states that are degenerate with them. Those within 0.3 eV can differ, since a flatter band nearby can outweigh that state.", "The empty d shell of Cs isn't projected on, so the other atoms' shares take in part of that weight.", "These states are calculated without spin–orbit coupling, which would split Cs 5p and Po 6p.", "The remaining notes are on the crystal's structure and ground state.", "Nearly all the compounds of Po from which the hull is built are copies of like elements' compounds, so a missing competing phase is likelier than usual."], "caution": "Some of these results are doubtful; see the notes after them.", "values": {"filled_shells": {"Cs 5p": {"electrons_per_atom": 5.9, "centre_eV": -8.53, "lower_mark_eV": -9.3, "upper_mark_eV": -7.9}, "Po 6p": {"electrons_per_atom": 2.0, "centre_eV": -4.01, "lower_mark_eV": -5.0, "upper_mark_eV": -2.8}, "O 2p": {"electrons_per_atom": 5.2, "centre_eV": -1.92, "lower_mark_eV": -4.4, "upper_mark_eV": -0.8}}, "shares_within_0.3_eV_of_the_valence_band_top_percent": {"O 2p": 78, "Po 6p": 4, "the rest": 18}, "shares_within_0.3_eV_of_the_conduction_band_bottom_percent": {"O 2p": 25, "Po 6p": 23, "the rest": 51}, "shares_of_the_highest_filled_state_percent": {"O 2p": 79, "Po 6p": 4, "the rest": 17}, "shares_of_the_lowest_empty_state_percent": {"Po 6p": 24, "O 2p": 23, "the rest": 53}}, "structure": {"cell": {"a": 7.279, "b": 7.276, "c": 10.476, "alpha": 74.53, "beta": 71.29, "gamma": 63.75}, "sites": [["Cs", "2i", 0.0226, 0.2139, 0.0467], ["Cs", "2i", 0.0773, 0.2546, 0.666], ["Cs", "2i", 0.2526, 0.7242, 0.5532], ["Cs", "2i", 0.4769, 0.6703, 0.1283], ["Po", "2i", 0.3634, 0.184, 0.2789], ["O", "2i", 0.1705, 0.0166, 0.2968], ["O", "2i", 0.2027, 0.4187, 0.1518], ["O", "2i", 0.3194, 0.4049, 0.398], ["O", "2i", 0.352, 0.89, 0.8688]], "relaxed_in": "r²SCAN+rVV10", "starting_structure": "a guess, made by putting other elements into another crystal's structure, with its cell estimated from like compounds, by learned potentials and a fit to DFT's volumes"}, "ground_state": {"method": "r²SCAN+rVV10", "program": "our DFT code", "energy_above_hull_meV_per_atom": 0, "magnetic_order": "none"}, "notes_on_the_results": {"notes": ["The highest energy at which Cs 5p holds most of the states is −7.81 eV, and the next band begins 3.55 eV above that.", "The rest of the states lies in shells that aren't named, such as most elements' outer s, or in no orbital, as between the atoms. At the conduction-band bottom it is so large that the named shells are a poor description. Most metals' empty p shells aren't projected on, so their neighbours' counts and shares take in part of that weight.", "The remaining notes are on the crystal's structure and ground state.", "Spin–orbit coupling narrows the gap in r²SCAN+rVV10 little, if at all. In our tests on such compounds of Pb, Bi or Po, that gap was typically 20 to 30% narrower than HSE06's, which may itself be too wide."]}, "run_times": {"this_property": ["Our DFT code, r²SCAN+rVV10 single point with density of states (18 atoms, 48 k-points, 486-point k-mesh for the density of states): 2.6 min on 16 vCPUs (Intel Xeon)."]}}